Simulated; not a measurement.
{"film": "amorphous In–Ga–Zn oxide (In:Ga:Zn = 1:3:2)", "defect": "one added Cl", "series": "Added Cl atoms in amorphous In–Ga–Zn oxide (In:Ga:Zn = 1:3:2), from site to site", "method": "Plane-wave PAW DFT in our DFT code, at the one k-point (¼, ¼, ¼) and at the film's own fixed lattice. r²SCAN found the structures, with the middle of a smooth cutoff at 330 eV in the searches and then at 540 eV. HSE06, DD-PBE0 and HISS are single points at those structures, at 510 eV. DD-PBE0 has 1/ε∞ = 0.294 of exact exchange, by the film's calculated ε∞, and HISS is a double range-separated hybrid. An even number of electrons was relaxed without spin, and then tested for a lower magnetic state in r²SCAN, but not in the hybrids. \"HSE06, relaxed\" is no single point, but has each structure converged again in HSE06. At each charge DFT relaxed starting structures about the site. Where a first round of those gave a form of the wanted sort, with an even number of electrons, a learned potential proposed more. The lowest form of that sort was taken, which needn't be the lowest in the cell. Where hops were searched, it then settled, step by step, into any lower minimum that it reaches with its charge kept, either over less than 0.2 eV or, if that minimum is no hop away, by a way no higher than its lowest hop. The film wasn't annealed about it. Only the ion Cl⁻ was searched, between the film's atoms or in the place of an O that it pushes out. The first starts lay within about 3.5 Å of the chosen O, and were followed wherever they relaxed to. A hop moves the defect by over 1.5 Å, or changes which anions are bonded to each other. It keeps its charge all the way, and in r²SCAN has a barrier back of at least 0.15 eV. Ways on which the charge leaves for a band weren't aimed at, and don't count. A move of under 2.5 Å counts only if the ion both loses a metal and gains one. Changing places with an O was hardly searched. A hop may only cross the void that it's in, and leaving that can take several times as much, so the lowest doesn't show how mobile it is. A hop's barrier is r²SCAN's highest saddle over the start, with no zero-point energy or correction for images. Where it has several, those within 0.1 eV of that one were tested too, and some lower ones, as where its prefactor is large. Its rate adds the waiting time over any of them that lengthens the wait by a quarter or more in some method. An untested one may still be the slowest. A rate is along that one way, and counts no time in any minimum but the start. A hop's end may fall further. A single hop may be undone, so these aren't the activation energies of diffusion. Climbing-image nudged elastic bands (NEBs) ran towards the likeliest neighbouring minima. A saddle was sought at each hump, and any that converged was relaxed down both sides, until saddles, or NEBs with no hump, joined the two ends, or a few rounds had run. The lowest hops found are given, with each sort of end in turn. Rates are from harmonic transition-state theory with quantum modes and no thermal expansion, times Skodje and Truhlar's tunnelling factor for a parabolic barrier. A prefactor is one saddle's rate divided by exp(−barrier/kT), so it includes the zero-point energy, which the barrier leaves out. Every method's rate has r²SCAN's prefactor, in which any other mode within 15 cm⁻¹ of zero counts as 15. The modes are the whole cell's, at the lower cutoff. Structures and charges are r²SCAN's. A way that was still unjoined after a few rounds of NEBs was dropped, unless those put it under every joined hop, in which case more were run. In, Ga and Zn count as bonded to O, F or N within 2.65, 2.35 and 2.5 Å, and to Cl within 0.35 more. Two anions are bonded within 2.1 Å, or 2.3 with Cl. A metal's count of O leaves out an added O₂. Its bond to O is broken or made if it passes that length by 0.15 Å on both sides.", "film's_making": "The film is modelled by 8 cubic, periodic and stoichiometric cells of 168 atoms, with no surface and no hydrogen of their own. A learned potential cooled each from a melt, at 10 K/ps from 1,900 to 700 K, at no pressure. r²SCAN relaxed the cells to zero pressure, though a cube keeps a shear stress of about 1 GPa, and aged them: it put a vacancy (neutral, and +2) or a proton at each O, or a hydride beside each metal atom, relaxed, undid that and relaxed again, and kept any form that was over 0.04 eV lower with no O–O or metal–metal bond. A wider search can still find lower ones. A sputtered or ALD film isn't made so, and its structure may differ.", "known_errors": "At 14 sites of seven such defects in two compositions, r²SCAN's search was repeated with about twice the starts and paths. Two, of F and Cl in an O's place, found lower starts and hadn't ended. Of the others' 14 lowest barriers, eight stayed within 0.05 eV, and six fell, by 3 to 23%, so a lower hop is often missed. Converged again in cells four times as large, in r²SCAN at the lower cutoff, 13 barriers moved by 0.06 eV (root mean square; 4% of their mean), and one of them by about 20%. Another, which moves 26 atoms, didn't converge there. At the same structures, 94 r²SCAN barriers, none of them O₂'s, differed in VASP by 0.05 eV (root mean square; 4% of their mean), and the oxide ion's by 9%. Against the RPA at the same structures, 131 barriers of F, Cl, N₂ and the oxide ion differed by 8% in r²SCAN, 4% in HSE06, 5% in DD-PBE0 and 14% in HISS (root mean squares, over their mean of 1.3 eV). These defects' prefactors weren't tested, and nor was the harmonic approximation.", "lab_check": "We know of no measured barrier or rate that is surely this defect's, so these values are unchecked.", "cell": {"atoms": "In12 Ga36 Zn24 O96", "side_Å": 12.89, "film's_density_g/cm³": 5.48}, "site": "cell 5, site 78, an O that was chosen at random, apart from its cell's others", "charges": [{"charge": "−1", "start": {"it_is": "a chloride ion", "its_anions": [{"atom": "Cl", "its_metals_(and_how_many_O_each_has)": "Ga at 2.42 Å (4 O), In at 2.70 Å (4 O), Zn at 2.78 Å (4 O)", "Bader_charge_e": -0.68}]}, "search": "21 relaxations at neighbouring places, 24 NEBs and 24 saddles, some of which may be the same", "hops": [{"hop": "Cl moves to another place", "its_move_Å": 2.78, "its_metals": {"kept": "none", "lost": "InGaZn", "gained": "Ga"}, "saddles_on_the_way": 1, "film's_change": {"furthest_move": "Cl by 2.78 Å", "move_over_0.5_Å": "1 Cl and 3 O", "bonds_made": "1 In–O and 1 Ga–O"}, "saddle": {"its_unstable_mode_moves_most": "Cl", "its_anions": [{"atom": "Cl", "its_metals_(and_how_many_O_each_has)": "In at 2.84 Å (5 O)", "Bader_charge_e": -0.73}], "atoms_within_3.5_Å_of_the_moving_Cl_xyz": "Cl 0.00 0.00 0.00; O 0.59 2.73 0.32; In -1.22 -2.46 -0.72; Ga 1.98 2.00 -0.66; O -2.08 -0.83 -1.91; O -0.15 -2.77 1.02; O 2.27 -1.97 -0.59; O 2.94 0.79 0.74; In -2.94 0.92 -1.20; Ga 1.67 -2.68 1.05; O -3.22 0.26 0.82; Zn -0.79 -1.96 2.67; Ga -0.42 2.82 1.86; O -1.40 2.46 -1.97; Ga 3.39 -0.52 -0.46", "imaginary_wavenumber_cm⁻¹": 71}, "end": {"it_is": "a chloride ion", "its_anions": [{"atom": "Cl", "its_metals_(and_how_many_O_each_has)": "Ga at 2.27 Å (5 O)", "Bader_charge_e": -0.67}]}, "end_over_the_start_eV": {"r²SCAN": 0.21, "HSE06": 0.23, "DD-PBE0": 0.25, "HISS": 0.29, "HSE06, relaxed": 0.24}, "barrier_eV": {"r²SCAN": 0.55, "HSE06": 0.65, "DD-PBE0": 0.68, "HISS": 0.75, "HSE06, relaxed": 0.66}, "barrier's_range_across_methods": {"eV": 0.2, "percent_of_their_mean": 30}, "zero-point_change_eV": -0.04, "rates": {"100 °C": {"prefactor_THz": 68.0, "log10_of_the_rate_per_second": {"r²SCAN": 6.4, "HSE06": 5.0, "DD-PBE0": 4.6, "HISS": 3.7, "HSE06, relaxed": 4.9}, "range_in_decades": 2.7}, "250 °C": {"prefactor_THz": 61.0, "log10_of_the_rate_per_second": {"r²SCAN": 8.5, "HSE06": 7.5, "DD-PBE0": 7.2, "HISS": 6.6, "HSE06, relaxed": 7.4}, "range_in_decades": 1.9}, "400 °C": {"prefactor_THz": 58.0, "log10_of_the_rate_per_second": {"r²SCAN": 9.6, "HSE06": 8.9, "DD-PBE0": 8.6, "HISS": 8.2, "HSE06, relaxed": 8.8}, "range_in_decades": 1.5}}}, {"hop": "Cl moves to another place", "its_move_Å": 3.14, "its_metals": {"kept": "Zn", "lost": "InGa", "gained": "GaZn"}, "saddles_on_the_way": 3, "film's_change": {"furthest_move": "Cl by 3.14 Å", "move_over_0.5_Å": "1 Cl, 7 O, 1 Ga, 1 In and 1 Zn", "bonds_broken": "1 In–O, 2 Ga–O and 2 Zn–O", "bonds_made": "2 In–O, 3 Ga–O and 1 Zn–O"}, "saddle": {"its_unstable_mode_moves_most": "Cl", "its_anions": [{"atom": "Cl", "its_metals_(and_how_many_O_each_has)": "Zn at 2.43 Å (4 O), Zn at 2.44 Å (3 O), Ga at 2.54 Å (4 O)", "Bader_charge_e": -0.66}], "atoms_within_3.5_Å_of_the_moving_Cl_xyz": "Cl 0.00 0.00 0.00; Zn -2.31 0.10 -0.75; Zn -0.73 1.97 1.24; Ga 1.59 1.81 -0.82; O 1.78 1.59 1.06; O -1.56 -1.11 -2.11; O -2.16 1.96 -0.22; O -0.76 -2.86 0.40; Zn 1.18 -2.78 0.04; Ga 2.59 -0.01 1.58; O 2.54 -1.61 0.81; O -2.92 -0.87 0.93; Ga -1.83 -2.14 1.78; O 0.39 2.74 -1.88; Ga -1.67 -2.68 -1.21"}, "end": {"it_is": "a chloride ion", "its_anions": [{"atom": "Cl", "its_metals_(and_how_many_O_each_has)": "Zn at 2.28 Å (3 O), Ga at 2.66 Å (4 O), Zn at 2.71 Å (4 O)", "Bader_charge_e": -0.66}]}, "end_over_the_start_eV": {"r²SCAN": 1.45, "HSE06": 1.45, "DD-PBE0": 1.45, "HISS": 1.48}, "barrier_eV": {"r²SCAN": 1.64, "HSE06": 1.65, "DD-PBE0": 1.65, "HISS": 1.71, "HSE06, relaxed": 1.58}, "barrier's_range_across_methods": {"eV": 0.12, "percent_of_their_mean": 8}, "notes": ["At the end, relaxing in HSE06 led to another structure, with a move of 0.6 Å, so that has no value.", "It has no rates, as the start or the saddle has another imaginary mode, or the saddle none."]}]}], "note_on_the_runs": "A run of rough relaxations has up to four, with the time of all and the steps of the longest.", "run_times": ["rough r²SCAN relaxations of a search, in our DFT code, 6 runs (169 atoms): 201 to 1,322 s each on 4 vCPUs (AMD EPYC, AMD EPYC 9755, Intel Xeon).", "rough r²SCAN bands, with their saddles and descents, in our DFT code, 24 runs (169 atoms): 270 to 6,071 s each on 4 vCPUs (AMD EPYC, Intel Xeon).", "r²SCAN saddle search and single point, in our DFT code, 2 runs (169 atoms): 370 to 817 s each on 8 vCPUs (Intel Xeon).", "single points in HSE06, DD-PBE0, HISS, with the search for lower states, in our DFT code, 4 runs (169 atoms): 39 to 58 s each on one H100.", "HSE06 saddle search and single point, in our DFT code, 2 runs (169 atoms): 26 to 62 s each on one H100.", "r²SCAN relaxation and single point, in our DFT code, 2 runs (169 atoms): 156 to 252 s each on 8 vCPUs (AMD EPYC).", "HSE06 relaxation and single point, in our DFT code, 2 runs (169 atoms): 26 to 52 s each on one H100.", "the whole cell's rough r²SCAN force constants, by finite differences, in our DFT code, 3 runs (169 atoms): 181 to 224 s each on one H100."]}